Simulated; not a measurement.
{"formula": "Y2RhSbO7", "space_group": "Imma", "property": "Bader charges", "method": {"name": "r²SCAN, with Bader's analysis of the density", "program": "our DFT code", "known_error": "In our tests on over 100 crystals, our DFT code's and VASP's mean charges of an element differed by 0.01 e in the median, and by about 0.3 e at most, in perchlorates, where our DFT code's match a calculation with all the electrons."}, "notes": ["Sites are numbered by element in the order of the structure's list, and are given only where an element's atoms differ by 0.05 e or more.", "A Bader charge is not an oxidation state: in a salt it's usually smaller, and in an alloy it also counts how the atoms share the space.", "Our own script averages the atoms' charges, and gives any maximum of the density on a bond between two like atoms of a non-metal or metalloid to those atoms.", "The values leave out spin–orbit coupling.", "The remaining notes are on the crystal's structure and ground state.", "In our tests on compounds of Rh, Ir, Pd, Pt or Au with oxygen or a halogen, the gap in r²SCAN was typically 30 to 50% narrower than HSE06's, which may itself be too wide."], "structure": {"cell": {"a": 7.197, "b": 7.319, "c": 10.195}, "sites": [["Y", "4a", 0, 0, 0], ["Y", "4c", 0.25, 0.25, 0.25], ["Rh", "4d", 0.25, 0.25, 0.75], ["Sb", "4b", 0, 0, 0.5], ["O", "4e", 0, 0.25, 0.1286], ["O", "4e", 0, 0.25, 0.4232], ["O", "4e", 0, 0.25, 0.8486], ["O", "16j", 0.2056, 0.0332, 0.6261]], "relaxed_in": "r²SCAN", "starting_structure": "a guess, made by putting other elements into another crystal's structure, and relaxing or resizing it with learned potentials"}, "values": {"mean_charges_e": {"Y": 2.27, "Rh": 1.39, "Sb": 3.05, "O": -1.28}, "charges_of_unlike_sites_e": {"O1": -1.45, "O2": -1.36, "O3": -1.15, "O4": -1.26}, "mean_basin_volumes_Å3": {"Y": 12.2, "Rh": 12.6, "Sb": 9.1, "O": 12.6}}, "ground_state": {"method": "r²SCAN", "program": "our DFT code", "energy_above_hull_meV_per_atom": 0, "magnetic_order": "none"}, "run_times": {"this_property": ["Our DFT code, r²SCAN single point with Bader charges (22 atoms, 144 k-points): 30 s on 4 vCPUs (AMD EPYC)."]}}